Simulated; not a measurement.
{"series": "added HX (4.6 per nm², or 2 for each (1×1) cell of the unreconstructed face), on hydroxylated monoclinic HfO₂(-111), with 2.3 terminal OH and 2.3 bridging OH per nm²", "what_changes": "the halogen X", "about": "These values are gathered from the members' own records, and the series may have further members that aren't given here. A pair of members is compared in the methods that have both. The methods disagree on it if two put it in opposite orders, each by more than any stated margin, and it's otherwise too close to tell if one is within that margin. Signs are counted likewise. A percentage is null where the mean size is within the margin. Agreement between methods doesn't show that they're right.", "quantities": [{"quantity": "the mean energy of HX(g) → HX(surface, split or whole), in eV", "methods_and_checks": ["r²SCAN+rVV10, on the lowest structures that a search on learned potentials and DFT's relaxations found. A mean or a change counts from the starting surface. RPBE, rev-vdW-DF2 and HSE06 are single points on the r²SCAN+rVV10 structures and lattice, and of those only rev-vdW-DF2 has dispersion. The cell keeps the untreated lattice, so a modified layer can be strained. Energies have no zero-point, thermal or spin–orbit terms, and none is a barrier. These values haven't been checked against measurements."], "members": [{"member": "F", "note": "Back bonds broken in the cell: 3 (3 of them to the starting surface's bridging OH, NHₓ or F). Added atoms that lie beneath a neighbour, other than H on N, O or a halogen: 0. Still whole: 0 of the 6 HF. Formed, and still on the surface: 6 H₂O (6 bonded to an atom of the surface).", "r²SCAN+rVV10": -1.84, "RPBE": -1.22, "rev-vdW-DF2": -1.62, "HSE06": -1.55}, {"member": "Cl", "note": "The added atoms lie on the surface, and break none of its back bonds. Still whole: 0 of the 6 HCl. Formed, and still on the surface: 3 H₂O (3 bonded to an atom of the surface).", "r²SCAN+rVV10": -1.66, "RPBE": -0.79, "rev-vdW-DF2": -1.41, "HSE06": -1.33}], "agreement": {"margin": 0.03, "all methods": {"on_each_member's_sign": {"agree": 2, "disagree": 0}, "on_each_pair's_order": {"agree": 1, "disagree": 0}}, "RPBE against r²SCAN+rVV10": {"on_each_member's_sign": {"agree": 2, "disagree": 0}, "on_each_pair's_order": {"agree": 1, "disagree": 0}, "mean_difference": 0.745, "mean_absolute_difference_as_percent_of_the_mean_size": 42.6, "mean_absolute_difference_in_changes_between_members_as_percent_of_their_mean_size": 138.9}, "rev-vdW-DF2 against r²SCAN+rVV10": {"on_each_member's_sign": {"agree": 2, "disagree": 0}, "on_each_pair's_order": {"agree": 1, "disagree": 0}, "mean_difference": 0.235, "mean_absolute_difference_as_percent_of_the_mean_size": 13.4, "mean_absolute_difference_in_changes_between_members_as_percent_of_their_mean_size": 16.7}, "HSE06 against r²SCAN+rVV10": {"on_each_member's_sign": {"agree": 2, "disagree": 0}, "on_each_pair's_order": {"agree": 1, "disagree": 0}, "mean_difference": 0.31, "mean_absolute_difference_as_percent_of_the_mean_size": 17.7, "mean_absolute_difference_in_changes_between_members_as_percent_of_their_mean_size": 22.2}}}, {"quantity": "the rise of the vacuum level over the slab's inside, in eV", "methods_and_checks": [{"for": ["F"], "about": "r²SCAN+rVV10, on the lowest structures that a search on learned potentials and DFT's relaxations found. A mean or a change counts from the starting surface. RPBE, rev-vdW-DF2 and HSE06 are single points on the r²SCAN+rVV10 structures and lattice, and of those only rev-vdW-DF2 has dispersion. The cell keeps the untreated lattice, so a modified layer can be strained. Energies have no zero-point, thermal or spin–orbit terms, and none is a barrier. These values haven't been checked against measurements. A rebuilt layer's shift of levels depends on the structure that its search ended in, which all the methods share. In 76 such layers a second search moved it by a mean 22% (0.24 eV) in r²SCAN+rVV10, and by up to 2 eV, with a change of sign. It moved 78 plain overlayers' shifts by a mean 4%, and seven of those by 0.05 to 0.5 eV."}, {"for": ["Cl"], "about": "r²SCAN+rVV10, on the lowest structures that a search on learned potentials and DFT's relaxations found. A mean or a change counts from the starting surface. RPBE, rev-vdW-DF2 and HSE06 are single points on the r²SCAN+rVV10 structures and lattice, and of those only rev-vdW-DF2 has dispersion. The cell keeps the untreated lattice, so a modified layer can be strained. Energies have no zero-point, thermal or spin–orbit terms, and none is a barrier. These values haven't been checked against measurements."}], "members": [{"member": "F", "r²SCAN+rVV10": -0.49, "RPBE": -0.47, "rev-vdW-DF2": -0.49, "HSE06": -0.47}, {"member": "Cl", "r²SCAN+rVV10": 1.01, "RPBE": 1.02, "rev-vdW-DF2": 0.93, "HSE06": 1.06}], "agreement": {"margin": 0.03, "all methods": {"on_each_member's_sign": {"agree": 2, "disagree": 0}, "on_each_pair's_order": {"agree": 1, "disagree": 0}}, "RPBE against r²SCAN+rVV10": {"on_each_member's_sign": {"agree": 2, "disagree": 0}, "on_each_pair's_order": {"agree": 1, "disagree": 0}, "mean_difference": 0.015, "mean_absolute_difference_as_percent_of_the_mean_size": 2.0, "mean_absolute_difference_in_changes_between_members_as_percent_of_their_mean_size": 0.7}, "rev-vdW-DF2 against r²SCAN+rVV10": {"on_each_member's_sign": {"agree": 2, "disagree": 0}, "on_each_pair's_order": {"agree": 1, "disagree": 0}, "mean_difference": -0.04, "mean_absolute_difference_as_percent_of_the_mean_size": 5.3, "mean_absolute_difference_in_changes_between_members_as_percent_of_their_mean_size": 5.3}, "HSE06 against r²SCAN+rVV10": {"on_each_member's_sign": {"agree": 2, "disagree": 0}, "on_each_pair's_order": {"agree": 1, "disagree": 0}, "mean_difference": 0.035, "mean_absolute_difference_as_percent_of_the_mean_size": 4.7, "mean_absolute_difference_in_changes_between_members_as_percent_of_their_mean_size": 2.0}}}, {"quantity": "the energy to take off HfX₄(g), in eV", "methods_and_checks": ["r²SCAN+rVV10. Each value is one local removal from the lowest structure that a search found, with ligands from within 5 Å. What stays behind was only relaxed, so a value is an upper bound, and can jump by several eV between members with the atom that was within reach and how well its hole heals. All the methods share those structures, so their agreement doesn't make such a jump a trend in etching. None has been checked against a measurement. RPBE, rev-vdW-DF2 and HSE06 are single points on the r²SCAN+rVV10 structures and lattice, and of those only rev-vdW-DF2 has dispersion. The cell keeps the untreated lattice, so a modified layer can be strained. Energies have no zero-point, thermal or spin–orbit terms, and none is a barrier."], "members": [{"member": "F", "note": "Bonds cut: 5 Hf–F and 6 Hf–O. It had 1 of its 4 ligands, and took 3 from other atoms.", "r²SCAN+rVV10": 8.42, "RPBE": 4.88, "rev-vdW-DF2": 7.31, "HSE06": 6.99}, {"member": "Cl", "note": "Bonds cut: 4 Hf–Cl and 7 Hf–O. It had none of its 4 ligands, and took 4 from other atoms. With the rest in its lowest known form it would be 6.87 eV in r²SCAN+rVV10.", "r²SCAN+rVV10": 8.24, "RPBE": 3.61, "rev-vdW-DF2": 7.1, "HSE06": 6.35}], "agreement": {"margin": 0.03, "all methods": {"on_each_member's_sign": {"agree": 2, "disagree": 0}, "on_each_pair's_order": {"agree": 1, "disagree": 0}}, "RPBE against r²SCAN+rVV10": {"on_each_member's_sign": {"agree": 2, "disagree": 0}, "on_each_pair's_order": {"agree": 1, "disagree": 0}, "mean_difference": -4.09, "mean_absolute_difference_as_percent_of_the_mean_size": 49.0, "mean_absolute_difference_in_changes_between_members_as_percent_of_their_mean_size": 605.6}, "rev-vdW-DF2 against r²SCAN+rVV10": {"on_each_member's_sign": {"agree": 2, "disagree": 0}, "on_each_pair's_order": {"agree": 1, "disagree": 0}, "mean_difference": -1.13, "mean_absolute_difference_as_percent_of_the_mean_size": 13.5, "mean_absolute_difference_in_changes_between_members_as_percent_of_their_mean_size": 16.7}, "HSE06 against r²SCAN+rVV10": {"on_each_member's_sign": {"agree": 2, "disagree": 0}, "on_each_pair's_order": {"agree": 1, "disagree": 0}, "mean_difference": -1.66, "mean_absolute_difference_as_percent_of_the_mean_size": 19.9, "mean_absolute_difference_in_changes_between_members_as_percent_of_their_mean_size": 255.6}}}, {"quantity": "the energy to take off H₂O(g), in eV", "methods_and_checks": ["r²SCAN+rVV10. Each value is one local removal from the lowest structure that a search found, with ligands from within 5 Å. What stays behind was only relaxed, so a value is an upper bound, and can jump by several eV between members with the atom that was within reach and how well its hole heals. All the methods share those structures, so their agreement doesn't make such a jump a trend in etching. None has been checked against a measurement. RPBE, rev-vdW-DF2 and HSE06 are single points on the r²SCAN+rVV10 structures and lattice, and of those only rev-vdW-DF2 has dispersion. The cell keeps the untreated lattice, so a modified layer can be strained. Energies have no zero-point, thermal or spin–orbit terms, and none is a barrier."], "members": [{"member": "F", "note": "Bonds cut: 1 Hf–O. It had 2 of its 2 ligands already.", "r²SCAN+rVV10": 1.36, "RPBE": 0.64, "rev-vdW-DF2": 1.18, "HSE06": 1.02}, {"member": "Cl", "note": "Bonds cut: 1 O–H and 2 Hf–O. It had 1 of its 2 ligands, and took 1 from other atoms.", "r²SCAN+rVV10": 1.46, "RPBE": 0.55, "rev-vdW-DF2": 1.2, "HSE06": 1.14}], "agreement": {"margin": 0.03, "all methods": {"on_each_member's_sign": {"agree": 2, "disagree": 0}, "on_each_pair's_order": {"agree": 0, "disagree": 1}}, "RPBE against r²SCAN+rVV10": {"on_each_member's_sign": {"agree": 2, "disagree": 0}, "on_each_pair's_order": {"agree": 0, "disagree": 1}, "mean_difference": -0.815, "mean_absolute_difference_as_percent_of_the_mean_size": 57.8, "mean_absolute_difference_in_changes_between_members_as_percent_of_their_mean_size": 190.0}, "rev-vdW-DF2 against r²SCAN+rVV10": {"on_each_member's_sign": {"agree": 2, "disagree": 0}, "on_each_pair's_order": {"agree": 0, "disagree": 0, "too_close_to_tell": 1}, "mean_difference": -0.22, "mean_absolute_difference_as_percent_of_the_mean_size": 15.6, "mean_absolute_difference_in_changes_between_members_as_percent_of_their_mean_size": 80.0}, "HSE06 against r²SCAN+rVV10": {"on_each_member's_sign": {"agree": 2, "disagree": 0}, "on_each_pair's_order": {"agree": 1, "disagree": 0}, "mean_difference": -0.33, "mean_absolute_difference_as_percent_of_the_mean_size": 23.4, "mean_absolute_difference_in_changes_between_members_as_percent_of_their_mean_size": 20.0}}}]}